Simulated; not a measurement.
{"formula": "Ca4Pd4Sn3", "space_group": "C2/c", "property": "plasma frequency and Fermi velocity", "method": {"name": "r²SCAN", "program": "The DFT code and BoltzTraP2 26.3.1", "known_error": "In our tests on 28 metals, its plasma frequencies missed the measured ones by 13% in the median and were mostly too high, most of all in the magnets Fe and FeSn, at 1.7 and 2.6 times the measured."}, "notes": ["BoltzTraP2 interpolated the bands from 7641 irreducible k-points. The sums over the Fermi surface are at 300 K, without spin–orbit coupling. The plasma frequency is Drude's, unscreened. All electrons are taken to have one mean free path λ, which isn't calculated. Correlations that make electrons heavier are left out."], "structure": {"cell": {"a": 22.021, "b": 5.923, "c": 8.332, "beta": 110.06}, "sites": [["Ca", "8f", 0.0646, 0.1539, 0.1658], ["Ca", "8f", 0.172, 0.3876, 0.9003], ["Pd", "8f", 0.0612, 0.372, 0.5156], ["Pd", "8f", 0.2224, 0.1488, 0.319], ["Sn", "4e", 0, 0.658, 0.25], ["Sn", "8f", 0.1676, 0.1179, 0.5576]], "relaxed_in": "r²SCAN", "starting_structure": "a guess, made by putting other elements into another crystal's structure, and relaxing or resizing it with learned potentials"}, "values": {"plasma_frequency_eV": 2.65, "rms_fermi_velocity_1e5_m_per_s": 4.04, "resistivity_times_mean_free_path_1e-16_ohm_m2": 30.7, "lowest_plasma_frequency_eV": 2.31, "highest_plasma_frequency_eV": 3.05, "resistivity_times_mean_free_path_along_best_axis_1e-16_ohm_m2": 23.4, "resistivity_times_mean_free_path_along_worst_axis_1e-16_ohm_m2": 39.6}, "ground_state": {"method": "r²SCAN", "program": "dft", "energy_above_hull_meV_per_atom": 0, "magnetic_order": "none"}, "notes_on_the_results": {"notes": ["The plasma frequency is 3.05 eV at 3° from [10−1], 2.52 at 21° from the normal to the ab plane and 2.31 along b, with a root mean square of 2.65. On their own k-mesh, these sums have 0.38 states per eV and atom at the Fermi level.", "The resistivity times λ is 23.4 × 10⁻¹⁶ Ω m² at 3° from [10−1], 33.6 at 20° from the normal to the ab plane and 39.6 along b, with a harmonic mean of 30.7."]}, "run_times": {"this_property": ["r²SCAN single point with band energies, 25 runs (22 atoms, 96 k-points): from 28 s (bands at 57 k-points) to 5.9 min (bands at 694 k-points) on 16 vCPUs, summing to 62 min.", "BoltzTraP2, band interpolation and Boltzmann transport, 5 runs (22 atoms): from 5 s (9 bands, 128 irreducible k-points) to 81 s (9 bands, 2,684 irreducible k-points) on 4 vCPUs (AMD EPYC), summing to 1.9 min.", "BoltzTraP2, band interpolation and Boltzmann transport (22 atoms, 9 bands, 7,641 irreducible k-points): 3.1 min on 32 vCPUs (AMD EPYC).", "Together these used 18 vCPU-hours."]}}